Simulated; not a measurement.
{"series": "Diffusion of Ni along interfaces of Rh (fcc)", "what_changes": "the liner or cap", "about": "These values are gathered from the members' own records, and the series may have further members that aren't given here. A pair of members is compared in the methods that have both. The methods disagree on it if two put it in opposite orders, each by more than any stated margin, and it's otherwise too close to tell if one is within that margin. Signs are counted likewise. A percentage is null where the mean size is within the margin. Agreement between methods doesn't show that they're right.", "quantities": [{"quantity": "activation energy in the easiest direction, in eV", "methods_and_checks": ["r²SCAN forms and saddles in the DFT code, from a learned potential's search, with the other methods as single points on those structures, scaled to their own lattices. They're at 0 K, with one defect in a small periodic cell. Each activation energy counts from the lowest state in its own cell, so an interface that binds the mover can have a higher one than the crystal and still carry more. H, B, C, N and O were made to travel only as interstitials. Guests weren't tried inside the liner or cap. This sort missed its lab check, of activation energies along wires' interfaces. Differences between liners or caps were off by 0.39 eV, or 128% of their measured size. Real liners and caps are often amorphous, and ours are crystals."], "members": [{"member": "coincidence interface of Rh(111) with Al-terminated α-Al2O3(0001)", "r²SCAN": 2.52, "PBEsol": 2.66, "RPBE": 2.29}, {"member": "coincidence interface of Rh(111) with N-terminated TiN(111)", "r²SCAN": 2.02, "PBEsol": 2.35, "RPBE": 1.82}, {"member": "coincidence interface of Rh(111) with O-terminated α-quartz SiO2(0001)", "r²SCAN": 1.88, "PBEsol": 1.97, "RPBE": 1.89}, {"member": "coincidence interface of Rh(111) with Si-terminated 3C-SiC(111)", "r²SCAN": 2.86, "PBEsol": 3.18, "RPBE": 2.71}, {"member": "coincidence interface of Rh(111) with Ta-terminated WC-type TaN(0001)", "r²SCAN": 2.82, "PBEsol": 3.1, "RPBE": 2.61}, {"member": "coincidence interface of Rh(111) with Ti-terminated TiN(111)", "note": "For Ni in place of Rh, with one Rh vacancy, at the interface: the host can rebuild around it into a structure that is 0.74 eV lower in r²SCAN, at the relaxations' settings. That was set aside, so its forms here are only metastable, and a route through rebuilt ones might have a lower top.", "r²SCAN": 3.19, "PBEsol": 3.61, "RPBE": 2.98}, {"member": "coincidence interface of Rh(111) with β-Si3N4(0001)", "r²SCAN": 2.38, "PBEsol": 2.46, "RPBE": 2.22}], "agreement": {"margin": 0.05, "all methods": {"on_each_member's_sign": {"agree": 7, "disagree": 0}, "on_each_pair's_order": {"agree": 19, "disagree": 1, "too_close_to_tell": 1}}, "PBEsol against r²SCAN": {"on_each_member's_sign": {"agree": 7, "disagree": 0}, "on_each_pair's_order": {"agree": 20, "disagree": 0, "too_close_to_tell": 1}, "mean_difference": 0.237, "mean_absolute_difference_as_percent_of_the_mean_size": 9.4, "mean_absolute_difference_in_changes_between_members_as_percent_of_their_mean_size": 27.8}, "RPBE against r²SCAN": {"on_each_member's_sign": {"agree": 7, "disagree": 0}, "on_each_pair's_order": {"agree": 19, "disagree": 1, "too_close_to_tell": 1}, "mean_difference": -0.164, "mean_absolute_difference_as_percent_of_the_mean_size": 6.6, "mean_absolute_difference_in_changes_between_members_as_percent_of_their_mean_size": 14.7}}}, {"quantity": "segregation energy of the lowest state, in eV (negative where it's bound)", "methods_and_checks": ["r²SCAN forms and saddles in the DFT code, from a learned potential's search, with the other methods as single points on those structures, scaled to their own lattices. They're at 0 K, with one defect in a small periodic cell. Each activation energy counts from the lowest state in its own cell, so an interface that binds the mover can have a higher one than the crystal and still carry more. H, B, C, N and O were made to travel only as interstitials. Guests weren't tried inside the liner or cap. This sort missed its lab check, of activation energies along wires' interfaces. Differences between liners or caps were off by 0.39 eV, or 128% of their measured size. Real liners and caps are often amorphous, and ours are crystals."], "members": [{"member": "coincidence interface of Rh(111) with Al-terminated α-Al2O3(0001)", "r²SCAN": -0.26, "PBEsol": -0.17, "RPBE": -0.16}, {"member": "coincidence interface of Rh(111) with N-terminated TiN(111)", "r²SCAN": -0.42, "PBEsol": -0.4, "RPBE": -0.37}, {"member": "coincidence interface of Rh(111) with O-terminated α-quartz SiO2(0001)", "r²SCAN": -1.13, "PBEsol": -0.81, "RPBE": -0.96}, {"member": "coincidence interface of Rh(111) with Si-terminated 3C-SiC(111)", "r²SCAN": -0.11, "PBEsol": -0.1, "RPBE": -0.09}, {"member": "coincidence interface of Rh(111) with Ta-terminated WC-type TaN(0001)", "r²SCAN": -0.19, "PBEsol": -0.29, "RPBE": -0.19}, {"member": "coincidence interface of Rh(111) with Ti-terminated TiN(111)", "note": "For Ni in place of Rh, with one Rh vacancy, at the interface: the host can rebuild around it into a structure that is 0.74 eV lower in r²SCAN, at the relaxations' settings. That was set aside, so its forms here are only metastable, and a route through rebuilt ones might have a lower top.", "r²SCAN": -0.12, "PBEsol": -0.22, "RPBE": -0.14}, {"member": "coincidence interface of Rh(111) with β-Si3N4(0001)", "r²SCAN": -0.33, "PBEsol": -0.38, "RPBE": -0.31}], "agreement": {"margin": 0.05, "all methods": {"on_each_member's_sign": {"agree": 7, "disagree": 0}, "on_each_pair's_order": {"agree": 16, "disagree": 1, "too_close_to_tell": 4}}, "PBEsol against r²SCAN": {"on_each_member's_sign": {"agree": 7, "disagree": 0}, "on_each_pair's_order": {"agree": 17, "disagree": 1, "too_close_to_tell": 3}, "mean_difference": 0.0271, "mean_absolute_difference_as_percent_of_the_mean_size": 27.0, "mean_absolute_difference_in_changes_between_members_as_percent_of_their_mean_size": 45.0}, "RPBE against r²SCAN": {"on_each_member's_sign": {"agree": 7, "disagree": 0}, "on_each_pair's_order": {"agree": 17, "disagree": 0, "too_close_to_tell": 4}, "mean_difference": 0.0486, "mean_absolute_difference_as_percent_of_the_mean_size": 14.8, "mean_absolute_difference_in_changes_between_members_as_percent_of_their_mean_size": 21.1}}}, {"quantity": "activation energy in the easiest direction less the perfect crystal's, in eV", "methods_and_checks": ["r²SCAN forms and saddles in the DFT code, from a learned potential's search, with the other methods as single points on those structures, scaled to their own lattices. They're at 0 K, with one defect in a small periodic cell. Each activation energy counts from the lowest state in its own cell, so an interface that binds the mover can have a higher one than the crystal and still carry more. H, B, C, N and O were made to travel only as interstitials. Guests weren't tried inside the liner or cap. This sort missed its lab check, of activation energies along wires' interfaces. Differences between liners or caps were off by 0.39 eV, or 128% of their measured size. Real liners and caps are often amorphous, and ours are crystals."], "members": [{"member": "coincidence interface of Rh(111) with Al-terminated α-Al2O3(0001)", "r²SCAN": -0.92, "PBEsol": -1.11, "RPBE": -0.91}, {"member": "coincidence interface of Rh(111) with N-terminated TiN(111)", "r²SCAN": -1.42, "PBEsol": -1.42, "RPBE": -1.38}, {"member": "coincidence interface of Rh(111) with O-terminated α-quartz SiO2(0001)", "r²SCAN": -1.56, "PBEsol": -1.8, "RPBE": -1.3}, {"member": "coincidence interface of Rh(111) with Si-terminated 3C-SiC(111)", "r²SCAN": -0.57, "PBEsol": -0.59, "RPBE": -0.48}, {"member": "coincidence interface of Rh(111) with Ta-terminated WC-type TaN(0001)", "r²SCAN": -0.61, "PBEsol": -0.67, "RPBE": -0.59}, {"member": "coincidence interface of Rh(111) with Ti-terminated TiN(111)", "note": "For Ni in place of Rh, with one Rh vacancy, at the interface: the host can rebuild around it into a structure that is 0.74 eV lower in r²SCAN, at the relaxations' settings. That was set aside, so its forms here are only metastable, and a route through rebuilt ones might have a lower top.", "r²SCAN": -0.24, "PBEsol": -0.16, "RPBE": -0.21}, {"member": "coincidence interface of Rh(111) with β-Si3N4(0001)", "r²SCAN": -1.05, "PBEsol": -1.31, "RPBE": -0.97}], "agreement": {"margin": 0.05, "all methods": {"on_each_member's_sign": {"agree": 7, "disagree": 0}, "on_each_pair's_order": {"agree": 19, "disagree": 1, "too_close_to_tell": 1}}, "PBEsol against r²SCAN": {"on_each_member's_sign": {"agree": 7, "disagree": 0}, "on_each_pair's_order": {"agree": 20, "disagree": 0, "too_close_to_tell": 1}, "mean_difference": -0.0986, "mean_absolute_difference_as_percent_of_the_mean_size": 13.3, "mean_absolute_difference_in_changes_between_members_as_percent_of_their_mean_size": 27.4}, "RPBE against r²SCAN": {"on_each_member's_sign": {"agree": 7, "disagree": 0}, "on_each_pair's_order": {"agree": 19, "disagree": 1, "too_close_to_tell": 1}, "mean_difference": 0.0757, "mean_absolute_difference_as_percent_of_the_mean_size": 8.3, "mean_absolute_difference_in_changes_between_members_as_percent_of_their_mean_size": 15.4}}}, {"quantity": "activation energy of that mover's dilute flux in the easiest direction less the perfect crystal's, in eV (with the segregation energy counted)", "methods_and_checks": ["r²SCAN forms and saddles in the DFT code, from a learned potential's search, with the other methods as single points on those structures, scaled to their own lattices. They're at 0 K, with one defect in a small periodic cell. Each activation energy counts from the lowest state in its own cell, so an interface that binds the mover can have a higher one than the crystal and still carry more. H, B, C, N and O were made to travel only as interstitials. Guests weren't tried inside the liner or cap. This sort missed its lab check, of activation energies along wires' interfaces. Differences between liners or caps were off by 0.39 eV, or 128% of their measured size. Real liners and caps are often amorphous, and ours are crystals."], "members": [{"member": "coincidence interface of Rh(111) with Al-terminated α-Al2O3(0001)", "r²SCAN": -1.17, "PBEsol": -1.28, "RPBE": -1.06}, {"member": "coincidence interface of Rh(111) with N-terminated TiN(111)", "r²SCAN": -1.83, "PBEsol": -1.82, "RPBE": -1.75}, {"member": "coincidence interface of Rh(111) with O-terminated α-quartz SiO2(0001)", "r²SCAN": -2.69, "PBEsol": -2.61, "RPBE": -2.27}, {"member": "coincidence interface of Rh(111) with Si-terminated 3C-SiC(111)", "r²SCAN": -0.68, "PBEsol": -0.69, "RPBE": -0.57}, {"member": "coincidence interface of Rh(111) with Ta-terminated WC-type TaN(0001)", "r²SCAN": -0.81, "PBEsol": -0.95, "RPBE": -0.78}, {"member": "coincidence interface of Rh(111) with Ti-terminated TiN(111)", "note": "For Ni in place of Rh, with one Rh vacancy, at the interface: the host can rebuild around it into a structure that is 0.74 eV lower in r²SCAN, at the relaxations' settings. That was set aside, so its forms here are only metastable, and a route through rebuilt ones might have a lower top.", "r²SCAN": -0.37, "PBEsol": -0.38, "RPBE": -0.35}, {"member": "coincidence interface of Rh(111) with β-Si3N4(0001)", "r²SCAN": -1.38, "PBEsol": -1.69, "RPBE": -1.28}], "agreement": {"margin": 0.05, "all methods": {"on_each_member's_sign": {"agree": 7, "disagree": 0}, "on_each_pair's_order": {"agree": 21, "disagree": 0}}, "PBEsol against r²SCAN": {"on_each_member's_sign": {"agree": 7, "disagree": 0}, "on_each_pair's_order": {"agree": 21, "disagree": 0}, "mean_difference": -0.07, "mean_absolute_difference_as_percent_of_the_mean_size": 7.5, "mean_absolute_difference_in_changes_between_members_as_percent_of_their_mean_size": 16.0}, "RPBE against r²SCAN": {"on_each_member's_sign": {"agree": 7, "disagree": 0}, "on_each_pair's_order": {"agree": 21, "disagree": 0}, "mean_difference": 0.124, "mean_absolute_difference_as_percent_of_the_mean_size": 9.7, "mean_absolute_difference_in_changes_between_members_as_percent_of_their_mean_size": 14.1}}}]}